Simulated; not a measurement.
{"property": "segregation of a dopant, solute or vacancy to a planar fault", "host": "AlAs", "host_structure": "zinc-blende", "fault": "antiphase boundary on (1 1 0)", "guest": "Bi on a site of As, neutral", "series": ["Guests on sites of As at the antiphase boundary on (1 1 0) in zinc-blende AlAs"], "definition": "A segregation energy is that of the cell with the guest at a site, less that with it at the reference, 9.1 Å from the fault's middle. A negative one means that the fault binds the guest. The two elements change places across the boundary, so that as built like atoms bond, as many of each. As the clean fault relaxed, its two sides moved 0.4 Å sideways from the ideal structure's. The record is for this charge alone, which needn't be the stable one.", "method": "r²SCAN, with plane waves and PAW, in a fixed periodic cell of 216 sites, in which the faults lie 18 Å apart and the guest 11.4 Å from its images. The learned potential PET-MAD, which knows no charge, relaxed 20 starts, with the guest or its neighbours pushed off each site. r²SCAN relaxed every atom, from each ideal site, shaken and without symmetry. The plane waves faded out smoothly about a cutoff of 390 eV, with Gaussian smearing of 0.01 eV, and energies are taken to zero width. The k-mesh was 2×2×1, shifted off Γ. The DFT code's search for lower electronic states ran on each final structure, and included magnetic ones. HSE06 and PBEsol repeated the main sites as single points on r²SCAN's structures, at 300 and 300 eV. The structures were scaled by 0.999 for PBEsol, which brings the pure host to that functional's own volume. There is no spin–orbit coupling, and no vibration or temperature. Neighbours are listed out to 3.00 Å, or to 1.22 times the nearest one's distance if that is more.", "known_errors": "No segregation energy has been checked against a measurement. Wider or longer cells moved ten guests' energies by 0.003 eV (3%) on average, and at most by 0.019. A search with about three times the starts, and harder shakes, changed one of 32 cases drawn at random by over 0.01 eV: an interstitial H, by 0.08. None of those guests had a lone pair.", "doubts": ["Some of these results are doubtful; see the notes after them."], "segregation_energy_on_the_site_nearest_the_fault's_middle_eV": {"r2SCAN": -0.463, "HSE06": -0.42, "PBEsol": -0.403}, "agreement": "The methods agree on the sign. They span 0.06, or 14% of their mean size.", "sites": [{"height_ang": -1.08, "segregation_energy_eV": {"r2SCAN": -0.463, "HSE06": -0.42, "PBEsol": -0.403}, "r2SCAN": {"without_the_guest": {"neighbours_ang": "1 As at 2.462, 2 Al at 2.484, 1 Al at 2.492"}, "neighbours_ang": "2 Al at 2.686, 1 As at 2.693, 1 Al at 2.702", "move_off_the_site_ang": 0.06, "gap_on_a_mesh_that_misses_the_band_edges_eV": 1.54}}, {"height_ang": -3.09, "segregation_energy_eV": {"r2SCAN": 0.064, "HSE06": 0.068, "PBEsol": 0.062}, "r2SCAN": {"without_the_guest": {"neighbours_ang": "1 Al at 2.444, 2 Al at 2.451, 1 Al at 2.462"}, "neighbours_ang": "3 Al at 2.646, 1 Al at 2.660", "move_off_the_site_ang": 0.02, "gap_on_a_mesh_that_misses_the_band_edges_eV": 1.53}}, {"height_ang": -5.05, "segregation_energy_eV": {"r2SCAN": -0.022}, "r2SCAN": {"without_the_guest": {"neighbours_ang": "2 Al at 2.458, 2 Al at 2.470"}, "neighbours_ang": "2 Al at 2.648, 2 Al at 2.667", "move_off_the_site_ang": 0.02, "gap_on_a_mesh_that_misses_the_band_edges_eV": 1.55}}, {"height_ang": -7.09, "segregation_energy_eV": {"r2SCAN": 0.062}, "r2SCAN": {"without_the_guest": {"neighbours_ang": "2 Al at 2.454, 2 Al at 2.458"}, "neighbours_ang": "4 Al at 2.647", "move_off_the_site_ang": 0.0, "gap_on_a_mesh_that_misses_the_band_edges_eV": 1.56}}, {"height_ang": 9.09, "role": "the reference", "stands_at_eV": 0.0, "r2SCAN": {"without_the_guest": {"neighbours_ang": "2 Al at 2.460, 2 Al at 2.465"}, "neighbours_ang": "2 Al at 2.649, 2 Al at 2.661", "move_off_the_site_ang": 0.0, "gap_on_a_mesh_that_misses_the_band_edges_eV": 1.56}}], "relaxation_volume_at_the_reference_from_the_cell's_pressure_r2SCAN_ang3": 15.2, "clean_fault_r2SCAN": {"energy_mJ_per_m2": 978, "expansion_along_the_normal_ang": 0.1, "volume_for_each_site_ang3": 23.02}, "perfect_crystal_r2SCAN": {"space_group": "F-43m (216)", "unstrained_cell_to_which_the_indices_refer": {"a_ang": 5.679, "b_ang": 5.679, "c_ang": 5.679, "alpha": 90.0, "beta": 90.0, "gamma": 90.0}, "bulk_modulus_at_fixed_shape_and_sites_GPa": 76, "unstrained_gap_eV": 1.81}, "structures_r2SCAN": {"about": "The atoms are those nearest the guest, in Å from it, with z along the fault's normal.", "cell_ang": [[0.0, 11.358, 0.0], [-12.047, 0.0, 0.0], [0.0, 0.0, 36.341]], "at_a_height_of_-1.08_ang": ["Bi 0.000 0.000 0.000", "Al -2.202 -1.534 0.119", "Al 2.202 -1.534 0.118", "As 0.001 1.301 2.358", "Al 0.000 1.712 -2.090", "As -2.027 -2.716 -2.024", "As 2.029 -2.717 -2.024", "Al -2.004 2.701 2.134", "Al 2.007 2.701 2.135", "As 0.001 0.157 -3.997", "As 4.057 0.077 0.019", "As -4.057 0.077 0.019", "As -2.036 3.048 -2.018", "As 2.037 3.048 -2.018", "Al 0.001 -0.297 4.217", "Al -2.051 -3.041 2.132", "Al 2.052 -3.041 2.132", "Al 0.001 -4.096 -1.941"], "at_the_reference": ["Bi 0.000 0.000 0.000", "Al -2.153 1.544 0.000", "Al 2.153 1.543 0.000", "Al 0.000 -1.526 -2.180", "Al 0.000 -1.526 2.180", "As -4.044 -0.001 0.000", "As 4.045 -0.001 0.000", "As -2.036 -2.877 -2.033", "As -2.035 -2.877 2.033", "As 2.036 -2.877 -2.033", "As 2.036 -2.877 2.033", "As -2.033 2.888 -2.035", "As -2.033 2.888 2.036", "As 2.033 2.888 -2.035", "As 2.033 2.888 2.036", "As 0.000 0.007 -4.101", "As 0.000 0.007 4.101"]}, "notes_on_the_results": {"doubts": ["The two farthest sites differ by 0.062 eV, or 13% of the largest energy near the fault, so the reference is that uncertain."]}, "run_times": ["r²SCAN relaxation of the perfect crystal, in the DFT code (2 atoms): 7 s on 8 vCPUs (AMD EPYC).", "a search of a boundary's structures on the learned potential PET-MAD (36 atoms): 32 s on 16 vCPUs (AMD EPYC).", "r²SCAN relaxation of a fault, with single points of it and of the perfect crystal, in the DFT code (36 atoms): 266 s on 16 vCPUs (AMD EPYC).", "a search of a guest's sites and forms on the learned potential PET-MAD (216 atoms): 98 s on 16 vCPUs (AMD EPYC).", "r²SCAN runs of the wide cell without a guest, in the DFT code, 2 runs (216 atoms): 22 to 139 s each on 16 vCPUs (AMD EPYC).", "r²SCAN relaxation and single point of a guest at one site, in the DFT code, 5 runs (216 atoms): 353 to 821 s each on 16 vCPUs (AMD EPYC, Intel Xeon).", "HSE06 single points on r²SCAN's structures, in the DFT code (216 atoms): 54 s on one H100.", "PBEsol search for the perfect crystal's volume, in the DFT code (2 atoms): 4 s on 8 vCPUs (AMD EPYC).", "PBEsol single points on r²SCAN's structures, in the DFT code, 3 runs (216 atoms): 162 to 288 s each on 16 vCPUs (AMD EPYC 9755, Intel Xeon 6975P-C)."]}